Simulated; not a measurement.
{"material": "Im-3m Na(100) on Fm-3m PbSe(100)", "family": "metals on semiconductors and insulators", "design": {"substrate": "PbSe", "film": "Na", "fit": 1}, "method": "One abrupt interface between two stoichiometric slabs in vacuum, at 0 K, with the film strained to the substrate. Indices are on the axes of each space group's standard setting. Each crystal was relaxed beforehand in r²SCAN+rVV10 in VASP. The learned potential PET-MAD ranked its faces and endings, and with D3 chose the arrangement, and but for magnetic metals and some other magnets set the film's thinning and inner displacements and each slab's far face, which DFT holds as they are. r²SCAN+rVV10 in our DFT code (PAW, 480 eV, dipole correction) relaxed up to 6 Å on each side of the interface, and the same atoms of each slab alone, for up to three pairs of endings. The values are those of the pair with the highest work of separation less the cost of its two cuts, which is the potential's. Band edges are those of the unstrained bulk crystals in HSE06, plus any spin–orbit shift, lined up by the atoms' potentials in each slab's middle, and followed to the interface along any field there. The spin–orbit shifts of PbSe are HSE06's own, on that build. They're how far the whole zone's edges move, against the mean potential, when the coupling is turned on.", "check_against_measurements": {"summary": "The barriers were compared with published measurements on 249 pairs, whatever face was measured and with a pair's two barriers related by its measured gap, and were 0.45 eV off for electrons and 0.53 for holes (root mean square), with the largest misses on wide gaps. Their differences between two substrates under one metal beat predicting none, though for electrons only narrowly without the gaps of over 5 eV, but those between two metals on one substrate didn't: they were 0.44 eV off against 0.38, though 70% of those measured at 0.2 eV or more had the right sign. The works were compared with those of 62 pairs, mostly from liquid drops on ceramics or glass and then raised by 28% (the median by which the solid metals' calculated surface energies exceed their liquids' measured surface tensions), and were 0.76 J/m² too high on average, most of all on nitrides, SiC and diamond, and their differences were worse than predicting none (1.04 against 0.54 J/m²). The dipole is unchecked. Where two metals' barriers were calculated to differ by 0.65 eV or more, the measured difference was typically a third of that, so a ranking of metals is the calculation's, and may not hold in real contacts. The 25 electron barriers that were calculated at 0.6 eV or less, with 1.5 eV or more for holes, were 0.5 eV too low on average. About a fifth of the library was added after this comparison: most of its magnets, ordered alloys and semimetals, every crystal of over 24 atoms, and those with Pr, Nd or a noble gas. Eleven electron barriers with those metals, seven of them Cr's, were then 0.77 eV off, or 0.43 without Cr on BN, which was 2.2 eV too low. Three more were stopped unfinished.", "properties": {"electron barrier": {"bar": "missed, with an error in a change of substrate of 0.63 eV, against a bar of 0.40 and 1.31 for predicting no change", "least_change_taken_as_resolved": "0.65 eV"}, "hole barrier": {"bar": "missed, with an error in a change of substrate of 0.80 eV, against a bar of 0.40 and 1.71 for predicting no change", "least_change_taken_as_resolved": "0.8 eV"}}, "failed": {"a barrier's change between two metals on one substrate": "an error of 0.44 eV, against a bar of 0.40 and 0.38 for predicting no change", "work of separation": "an error in a change of 1.04 J/m², against a bar of 0.45 and 0.54 for predicting no change"}}, "known_limit": "Against measurements of liquid metals on crystals with a gap, this method's works of separation did worse than predicting no change. They are those of ideal, clean faces, and can be many times the measured ones, above all on diamond, SiC and nitrides. Our DFT code often warns that a k-mesh, which is shifted off Γ, lacks the crystal's symmetry. For 107 bulk crystals with that warning, the HSE06 gaps were within 0.1 eV of VASP's. Its effect on the slabs is untested.", "warnings": ["Nothing tests how far the two crystals would react in time, or whether this interface could be grown. Other faces, endings or oxygen contents can give very different values."], "caution": "Some of these results are doubtful; see the notes after them.", "substrate": {"formula": "PbSe", "space_group": "Fm-3m", "lattice_lengths_A": [6.145, 6.145, 6.145], "face": "(100)", "cells_in_the_ending": 1, "outer_planes_before_relaxing": "PbSe, PbSe at 3.1 Å", "on_the_relaxed_bare_face": "each element's outermost atom lies at a depth of 0.0 Å for Se and 0.0 Å for Pb", "hse06_gap_eV": 0.15, "r2scan_rvv10_gap_without_spin_orbit_coupling_eV": 0.57, "spin_orbit_coupling_included": true, "bare_ionisation_energy_eV": 4.46, "bare_electron_affinity_eV": 4.3}, "film": {"formula": "Na", "space_group": "Im-3m", "lattice_lengths_A": [4.183, 4.183, 4.183], "face": "(100)", "cells_in_the_ending": 1, "outer_planes_before_relaxing": "Na, Na at 2.1 Å", "note": "The lattice lengths are the unstrained crystal's, and the bare levels the strained film's.", "bare_work_function_eV": 2.7}, "fit": "1 cell of Na(100) on 1 of PbSe(100), with [010] along [011], in 18.9 Å² and 22 atoms; the film is strained by +3.9% and +3.9% in the plane and −4.5% along its normal", "values": {"electron_barrier_eV": null, "hole_barrier_eV": null, "work_of_separation_J_per_m2": 0.58, "shortest_distance_across_A": 2.79, "interface_dipole_eV": null}, "standard_errors": {"electron_barrier_eV": null, "hole_barrier_eV": null, "interface_dipole_eV": null}, "definitions": {"electron_barrier_eV": "The substrate's conduction edge less the Fermi level.", "hole_barrier_eV": "The Fermi level less the substrate's valence edge.", "work_of_separation_J_per_m2": "The energy to part the interface into two relaxed slabs, with the film still strained.", "shortest_distance_across_A": "The shortest distance between an atom of the substrate and one of the film.", "interface_dipole_eV": "How far joining raises the film's levels against the substrate's, from where a common vacuum level puts them.", "standard_errors": "Rough allowances for tied endings, a field in a slab, charge in r²SCAN's bands or a semimetal's gap on the k-mesh. They aren't statistical, and leave out the method's own error."}, "search": ["the learned potential PET-MAD, with D3's dispersion, relaxed 32 placings, and has a work of separation of 0.60 J/m² for this one", "PbSe ends, before relaxing and in one cell of its face, in PbSe, PbSe at 3.1 Å"], "other_endings": [], "bonding": "shortest distance across 2.79 Å (Na–Se, the film's atom first); contacts within 1.17 times their covalent radii and 0.7 Å of both atoms' shortest: Na–Se 5.3 per nm² at 2.79 Å", "structure": {"cell_A": [[4.345, 0.0, 0.0], [0.0, 4.345, 0.0], [0.0, 0.0, 48.0]], "symbols": "Pb Se Pb Se Pb Se Pb Se Pb Se Pb Se Pb Se Pb Se Na Na Na Na Na Na", "substrate_atoms": 16, "positions_from_the_learned_potential_A": [[2.17, 2.17, 6.99], [4.34, 4.34, 6.97], [4.34, 4.34, 9.87], [2.17, 2.17, 9.88], [2.17, 2.17, 13.08], [0.0, 0.0, 13.08], [0.0, 0.0, 16.15], [2.17, 2.17, 16.15], [2.17, 2.17, 19.22], [0.0, 0.0, 19.22], [0.0, 0.0, 22.29], [2.17, 2.17, 22.29], [2.18, 2.15, 25.38], [0.03, 4.32, 25.53], [4.32, 4.3, 28.45], [2.23, 2.15, 28.38], [4.0, 4.19, 41.03], [1.83, 2.01, 39.03], [4.01, 4.2, 37.05], [1.85, 2.04, 35.06], [4.05, 4.2, 33.1], [1.87, 2.03, 31.16]], "relaxed_positions_A": [[2.17, 2.17, 6.99], [4.34, 4.34, 6.97], [4.34, 4.34, 9.87], [2.17, 2.17, 9.88], [2.17, 2.17, 13.08], [0.0, 0.0, 13.08], [0.0, 0.0, 16.15], [2.17, 2.17, 16.15], [2.17, 2.17, 19.22], [0.0, 0.0, 19.22], [0.0, 0.0, 22.29], [2.17, 2.17, 22.29], [2.16, 2.15, 25.37], [-0.0, 4.33, 25.48], [4.29, 4.31, 28.44], [2.18, 2.16, 28.3], [4.03, 4.2, 41.52], [1.85, 2.02, 39.52], [4.04, 4.21, 37.54], [1.87, 2.04, 35.25], [4.07, 4.22, 33.08], [1.89, 2.04, 31.08]], "largest_force_eV_per_A": 0.016}, "notes_on_the_results": {"warnings": ["Spin–orbit coupling may close or invert PbSe's gap, so its edges may be out by a few tenths of an eV.", "The Fermi level has reached r²SCAN's own conduction band, whose carriers hold it back, so the barriers are less sure. The edges are read just behind the relaxed atoms.", "The comparison with measurements had no search of the whole zone, and took every spin–orbit shift from r²SCAN, so it doesn't test how the edges of PbSe are found here."], "why_null": "Values of electron_barrier_eV, hole_barrier_eV and interface_dipole_eV that aren't known to be sound are left out."}, "run_times": ["structure search with the learned potential PET-MAD and D3 (22 atoms): 55 s on 16 vCPUs (AMD EPYC).", "r²SCAN+rVV10 potentials and edges of a bulk crystal in our DFT code (2 atoms): 4 s on 16 vCPUs (AMD EPYC).", "HSE06 band edges of a bulk crystal in our DFT code (2 atoms): 6 s on 16 vCPUs (AMD EPYC).", "r²SCAN+rVV10 relaxation of a slab in our DFT code, 3 runs (6 to 22 atoms): 38 to 44 s each on 16 vCPUs (AMD EPYC, Intel Xeon).", "r²SCAN+rVV10 single point of a slab in our DFT code, 2 runs (16 to 22 atoms): 17 to 157 s each on 16 vCPUs (AMD EPYC, Intel Xeon).", "r²SCAN+rVV10 single point of a slab in our DFT code (6 atoms): 22 s on 16 vCPUs (Intel Xeon).", "HSE06 band edges of PbSe, at listed points and over the zone, in our DFT code (2 atoms): 9 s on 16 vCPUs (Intel Xeon).", "HSE06 band edges of PbSe over the zone, without and with spin–orbit coupling, each started from r²SCAN, in our DFT code (2 atoms): 41 s on 16 vCPUs (Intel Xeon)."]}